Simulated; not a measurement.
{"film": "amorphous In–Ga–Zn oxide (In:Ga:Zn = 4:1:1)", "defect": "one H in an oxygen vacancy", "series": "Single H atoms in oxygen vacancies in amorphous In–Ga–Zn oxide (In:Ga:Zn = 4:1:1), from site to site", "method": "Plane-wave PAW DFT in our DFT code, at the one k-point (¼, ¼, ¼) and at the film's own fixed lattice. r²SCAN found the structures, with the middle of a smooth cutoff at 330 eV in the searches and then at 540 eV. HSE06, DD-PBE0 and HISS are single points at those structures, at 510 eV. DD-PBE0 has 1/ε∞ = 0.257 of exact exchange, by the film's calculated ε∞, and HISS is a double range-separated hybrid. An even number of electrons was relaxed without spin, and then tested for a lower magnetic state in r²SCAN, but in the hybrids only at saddles with a narrow gap. \"HSE06, relaxed\" is no single point, but has each structure converged again in HSE06. At each charge DFT relaxed starting structures about the site, and for a full shell that stayed there a learned potential proposed more. The lowest form at the site was taken, which needn't be the lowest in the cell. Where hops were searched, it then settled, step by step, into any lower minimum that it reaches with its electrons kept, either over less than 0.2 eV or, if that minimum is no hop away, by a way no higher than its lowest hop. Values are for the settled form unless they say otherwise. Only forms with the H on metal were searched, and a hydroxyl beside trapped electrons may lie lower. Further electrons count as the defect's if a metal within 4.2 Å of the H has a good share of them, so their trap may be a new bond beside it. Some starts at −1 moved metals or an O by 1 to 3 Å to make room for one, and how fast such a form arises is unknown. The learned potential followed up only the first round of those starts, and only where that gave a new or lower form. A hop moves an O or H by over 1.5 Å to another site, or changes what an H is bonded to. It keeps any trapped electrons at every minimum and saddle on its way, and in r²SCAN has a barrier back of at least 0.15 eV. Its barrier is r²SCAN's highest saddle over the start, with no zero-point energy or correction for images. Where it has several, those within 0.1 eV of that one were tested too, and some lower ones, as where its prefactor is large. Its rate adds the waiting time over any of them that lengthens the wait by a quarter or more in some method. An untested one may still be the slowest. A rate is along that one way, and counts no time in any minimum but the start. A hop's end may fall further. A single hop may be undone, so these aren't the activation energies of diffusion. Climbing-image nudged elastic bands (NEBs) ran towards the likeliest neighbouring minima. A saddle was sought at each hump, and any that converged was relaxed down both sides, until saddles, or NEBs with no hump, joined the two ends, or a few rounds had run. The lowest hops found are given, with each sort of end in turn. Rates are from harmonic transition-state theory with quantum modes and no thermal expansion, times Skodje and Truhlar's tunnelling factor for a parabolic barrier. A prefactor is one saddle's rate divided by exp(−barrier/kT), so it includes the zero-point energy, which the barrier leaves out. Every method's rate has r²SCAN's prefactor, in which any other mode within 15 cm⁻¹ of zero counts as 15. The modes are the whole cell's, at the lower cutoff. Structures and charges are r²SCAN's. In, Ga and Zn count as bonded to O within 2.65, 2.35 and 2.5 Å, and to H within 2.45, 2.2 and 2.25. A bond to O is broken or made if it passes that by 0.15 Å on both sides. Coordinates are in Å from the O, the vacant site, the H or the middle of two H.", "film's_making": "The film is modelled by 7 cubic, periodic and stoichiometric cells of 174 atoms, with no surface and no hydrogen of their own. A learned potential cooled each from a melt, at 10 K/ps from 1,900 to 700 K, at no pressure. 1 more of this film's cells was dropped for beginning to crystallise. r²SCAN relaxed the cells to zero pressure, though a cube keeps a shear stress of about 1 GPa, and aged them: it put a vacancy (neutral, and +2) or a proton at each O, or a hydride beside each metal atom, relaxed, undid that and relaxed again, and kept any form that was over 0.04 eV lower with no O–O or metal–metal bond. A wider search can still find lower ones. A sputtered or ALD film isn't made so, and its structure may differ.", "known_errors": "At 34 sites r²SCAN's search was repeated with twice the effort and another seed. Of their 50 lowest barriers, 37 stayed within 0.05 eV. The rest moved by a median of 24%, and three several-fold, mostly as the defect began in another form. At the full cutoff and with opposite finite differences, 12 hops' r²SCAN prefactors moved by 0.08 of a decade (root mean square; 20%), but the harmonic approximation itself wasn't tested. Converged again in cells eight times as large, in r²SCAN at the lower cutoff, 61 barriers moved by 0.10 eV (root mean square; 12% of their mean), and most where the defect rearranges the film widely. Nine more had saddles whose filled level lay over r²SCAN's conduction edge or within 0.3 eV of it, and at least four of those ionised. Even with their electrons kept at the defect, the nine fell by 25% on average (17% in HSE06 at those structures), and two by over 75%. At the same structures, 31 r²SCAN barriers differed in VASP by 0.05 eV (root mean square; 6%). Against the RPA at the same structures, 36 barriers of defects with H were on average 12% lower in r²SCAN, and 7 to 8% in HSE06 and DD-PBE0, while HISS's scattered by 12%. For 24 of bare vacancies, the root mean square difference was 5% in HSE06 and DD-PBE0, 10% in r²SCAN and 14% in HISS.", "lab_check": "We found no measured barrier or rate that is known to be this defect's, so these values are unchecked. Models of films' anneals and transistors' drift that were built on like calculations have missed their tests against measurements.", "cell": {"atoms": "In48 Ga12 Zn12 O102", "side_Å": 13.18, "film's_density_g/cm³": 6.37}, "site": "cell 3, site 84 (In3Ga), an O that was chosen at random, apart from its cell's others", "charges": [{"charge": "+1", "start": {"vacant_O_site_in_the_perfect_film": {"its_metals_(and_how_many_O_each_has)": "Ga at 1.98 Å (5 O), In at 2.11 Å (6 O), In at 2.23 Å (5 O), In at 2.43 Å (6 O)", "Bader_charge_e": -1.32, "electron's_potential_energy_over_the_mean_at_O_eV": 0.11}, "hydrogen_is": "H on metal", "hydrogen": [{"nearest_O_Å": 2.622, "its_metals": "In at 1.91 Å (5 O), In at 2.23 Å (4 O)", "Bader_charge_e": -0.51}]}, "search": "36 relaxations at neighbouring places, 15 NEBs and 20 saddles", "ionising": "It can give electrons to the conduction band, as it becomes a hydroxyl. In r²SCAN the lowest such way found has its top 1.62 eV over the start. That is only an upper bound, and has no rate, since the band lies well over its true edge at this k-point.", "hops": [{"hop": "from H on metal to a hydroxyl", "saddles_on_the_way": 2, "H_moves_Å": [2.52], "film's_change": {"furthest_move": "O by 0.87 Å", "move_over_0.5_Å": "2 O and 1 Zn", "bonds_broken": "1 In–O, 1 Ga–O and 1 Zn–O", "bonds_made": "1 Zn–O"}, "saddle": {"its_unstable_mode_moves_most": "H", "hydrogen": [{"nearest_O_Å": 1.53, "its_metals": "In at 1.87 Å (4 O)", "Bader_charge_e": -0.03}], "atoms_within_3.5_Å_of_the_moving_H_xyz": "H 0.00 0.00 0.00; O 1.22 -0.08 0.92; In -1.82 -0.17 -0.38; O -1.08 -2.01 1.17; In 2.41 -0.69 -0.69; In 0.18 -0.58 2.62; O 1.84 0.67 -2.16; O -1.77 1.67 -1.71; In -0.10 1.09 -2.81; O -1.16 2.55 1.22; O 1.70 -2.60 -0.98; Zn 0.61 2.67 1.92; In 0.14 -3.36 0.15", "imaginary_wavenumber_cm⁻¹": 899}, "end": {"hydrogen_is": "a hydroxyl", "hydrogen": [{"nearest_O_Å": 0.977, "next_O_Å": 2.79, "between_those_O_Å": 3.45, "nearest_O's_metals": "In at 2.13 Å (5 O), In at 2.16 Å (5 O)", "Bader_charge_e": 0.53}], "trapped_electrons": {"of_the_highest_filled_level": "In with 4 O has 20% (and gains 0.72 e)"}}, "end_over_the_start_eV": {"r²SCAN": 0.03, "HSE06": -0.01, "DD-PBE0": 0.02, "HISS": 0.15, "HSE06, relaxed": -0.06}, "barrier_eV": {"r²SCAN": 0.9, "HSE06": 0.89, "DD-PBE0": 0.9, "HISS": 0.93, "HSE06, relaxed": 0.89}, "barrier's_range_across_methods": {"eV": 0.04, "percent_of_their_mean": 4}, "zero-point_change_eV": -0.03, "rates": {"100 °C": {"prefactor_THz": 35.0, "log10_of_the_rate_per_second": {"r²SCAN": 1.4, "HSE06": 1.5, "DD-PBE0": 1.4, "HISS": 1.0, "HSE06, relaxed": 1.5}, "range_in_decades": 0.5, "H's_rate_over_D's": 2.2}, "250 °C": {"prefactor_THz": 23.0, "log10_of_the_rate_per_second": {"r²SCAN": 4.7, "HSE06": 4.8, "DD-PBE0": 4.7, "HISS": 4.4, "HSE06, relaxed": 4.8}, "range_in_decades": 0.4, "H's_rate_over_D's": 1.7}, "400 °C": {"prefactor_THz": 19.0, "log10_of_the_rate_per_second": {"r²SCAN": 6.6, "HSE06": 6.6, "DD-PBE0": 6.6, "HISS": 6.4, "HSE06, relaxed": 6.6}, "range_in_decades": 0.3, "H's_rate_over_D's": 1.5}}, "notes": ["At the end, in r²SCAN, the highest filled level lies over the conduction edge or within 0.3 eV of it, so in a larger cell the band may take its electrons."]}, {"hop": "from H on metal to a hydroxyl", "saddles_on_the_way": 2, "H_moves_Å": [2.05], "film's_change": {"furthest_move": "O by 1.34 Å", "move_over_0.5_Å": "3 O and 1 In", "bonds_broken": "2 In–O", "bonds_made": "2 In–O and 1 Zn–O"}, "saddle": {"its_unstable_mode_moves_most": "H", "hydrogen": [{"nearest_O_Å": 1.454, "its_metals": "In at 1.95 Å (4 O), In at 2.31 Å (5 O)", "Bader_charge_e": 0.01}], "atoms_within_3.5_Å_of_the_moving_H_xyz": "H 0.00 0.00 0.00; O 1.20 0.49 -0.66; In -1.87 -0.25 0.48; In -0.35 1.12 -1.99; In 2.40 -0.78 0.56; O 1.43 0.07 2.28; O -1.94 1.70 -0.81; O 1.57 -2.58 -0.04; O -1.15 -1.95 2.06; O 0.55 3.07 -0.73; In 2.41 2.27 0.00; Zn 0.46 2.13 2.65; O -1.46 -0.38 -3.11; O -1.28 2.51 2.05", "imaginary_wavenumber_cm⁻¹": 1089}, "end": {"hydrogen_is": "a hydroxyl", "hydrogen": [{"nearest_O_Å": 0.98, "next_O_Å": 2.26, "between_those_O_Å": 2.84, "nearest_O's_metals": "In at 2.23 Å (5 O), In at 2.25 Å (6 O), In at 2.33 Å (5 O)", "Bader_charge_e": 0.54}], "trapped_electrons": {"of_the_highest_filled_level": "In with 4 O has 21% (and gains 0.73 e)"}}, "end_over_the_start_eV": {"r²SCAN": 0.25, "HSE06": 0.22, "DD-PBE0": 0.26, "HISS": 0.43, "HSE06, relaxed": 0.19}, "barrier_eV": {"r²SCAN": 1.04, "HSE06": 1.05, "DD-PBE0": 1.06, "HISS": 1.14, "HSE06, relaxed": 1.05}, "barrier's_range_across_methods": {"eV": 0.11, "percent_of_their_mean": 10}, "zero-point_change_eV": -0.05, "rates": {"100 °C": {"prefactor_THz": 130.0, "log10_of_the_rate_per_second": {"r²SCAN": 0.1, "HSE06": 0.0, "DD-PBE0": -0.2, "HISS": -1.3, "HSE06, relaxed": -0.1}, "range_in_decades": 1.4, "H's_rate_over_D's": 2.7}, "250 °C": {"prefactor_THz": 66.0, "log10_of_the_rate_per_second": {"r²SCAN": 3.8, "HSE06": 3.7, "DD-PBE0": 3.6, "HISS": 2.8, "HSE06, relaxed": 3.7}, "range_in_decades": 1.0, "H's_rate_over_D's": 1.9}, "400 °C": {"prefactor_THz": 50.0, "log10_of_the_rate_per_second": {"r²SCAN": 5.9, "HSE06": 5.9, "DD-PBE0": 5.8, "HISS": 5.1, "HSE06, relaxed": 5.8}, "range_in_decades": 0.8, "H's_rate_over_D's": 1.6}}, "notes": ["At the end, in r²SCAN, the highest filled level lies over the conduction edge or within 0.3 eV of it, so in a larger cell the band may take its electrons."]}, {"hop": "H moves among the metals", "saddles_on_the_way": 2, "H_moves_Å": [3.86], "film's_change": {"furthest_move": "O by 0.29 Å", "bonds_made": "1 In–O"}, "saddle": {"its_unstable_mode_moves_most": "O", "hydrogen": [{"nearest_O_Å": 2.418, "its_metals": "In at 1.92 Å (4 O), In at 1.97 Å (5 O)", "Bader_charge_e": -0.45}], "moving_O's_metals": "In at 2.08 Å (5 O), In at 2.11 Å (5 O), Zn at 2.11 Å (4 O)", "atoms_within_3.5_Å_of_the_moving_O_xyz": "O 0.00 0.00 0.00; In 1.30 -0.80 -1.41; In -0.95 -0.74 1.73; Zn -0.49 1.92 0.73; H -2.33 0.25 0.72; O 0.12 1.10 2.45; In 2.15 0.96 1.44; O 2.74 0.56 -0.65; O 1.25 2.72 0.31; O -2.17 -2.19 0.12; O 0.79 0.52 -2.94; In -2.99 -0.42 -0.95; In 1.60 2.15 -1.72; O 0.64 -2.71 -1.79; O 0.17 -2.32 2.52", "imaginary_wavenumber_cm⁻¹": 91}, "end": {"hydrogen_is": "H on metal", "hydrogen": [{"nearest_O_Å": 2.369, "its_metals": "In at 1.86 Å (5 O), Ga at 2.05 Å (4 O), In at 2.10 Å (5 O)", "Bader_charge_e": -0.46}]}, "end_over_the_start_eV": {"r²SCAN": 0.9, "HSE06": 0.97, "DD-PBE0": 0.98, "HISS": 1.09, "HSE06, relaxed": 0.98}, "barrier_eV": {"r²SCAN": 1.09, "HSE06": 1.12, "DD-PBE0": 1.13, "HISS": 1.18, "HSE06, relaxed": 1.13}, "barrier's_range_across_methods": {"eV": 0.09, "percent_of_their_mean": 8}, "zero-point_change_eV": 0.01, "rates": {"100 °C": {"prefactor_THz": 2.5, "log10_of_the_rate_per_second": {"r²SCAN": -2.3, "HSE06": -2.7, "DD-PBE0": -2.8, "HISS": -3.5, "HSE06, relaxed": -2.8}, "range_in_decades": 1.2, "H's_rate_over_D's": 0.9}, "250 °C": {"prefactor_THz": 2.8, "log10_of_the_rate_per_second": {"r²SCAN": 2.0, "HSE06": 1.6, "DD-PBE0": 1.6, "HISS": 1.1, "HSE06, relaxed": 1.6}, "range_in_decades": 0.9, "H's_rate_over_D's": 0.9}, "400 °C": {"prefactor_THz": 2.9, "log10_of_the_rate_per_second": {"r²SCAN": 4.3, "HSE06": 4.1, "DD-PBE0": 4.0, "HISS": 3.7, "HSE06, relaxed": 4.0}, "range_in_decades": 0.7, "H's_rate_over_D's": 1.0}}}]}], "note_on_the_runs": "A run of rough relaxations has up to four, with the time of all and the steps of the longest.", "run_times": ["rough r²SCAN relaxations of a search, in our DFT code, 9 runs (174 atoms): 335 to 559 s each on 8 vCPUs (AMD EPYC).", "rough r²SCAN bands, with their saddles and descents, in our DFT code, 15 runs (174 atoms): 251 to 2,348 s each on 8 vCPUs (AMD EPYC).", "r²SCAN saddle search and single point, in our DFT code, 4 runs (174 atoms): 314 to 395 s each on 8 vCPUs (AMD EPYC).", "single points in HSE06, DD-PBE0, HISS, with the search for lower states, in our DFT code, 6 runs (174 atoms): 43 to 60 s each on one H200.", "HSE06 saddle search and single point, in our DFT code, 3 runs (174 atoms): 30 to 34 s each on one H200.", "r²SCAN relaxation and single point, in our DFT code, 3 runs (174 atoms): 260 to 310 s each on 8 vCPUs (AMD EPYC).", "HSE06 relaxation and single point, in our DFT code, 3 runs (174 atoms): 23 to 33 s each on one H200.", "the whole cell's rough r²SCAN force constants, by finite differences, in our DFT code, 4 runs (174 atoms): 186 to 208 s each on one H200."]}